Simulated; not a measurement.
{"material": "Pnma Sr₂Sn(001) on I-42d MgGeAs₂(110)", "family": "junctions of semiconductors and insulators", "design": {"substrate": "MgGeAs2", "film": "Sr2Sn", "fit": 1}, "method": "One abrupt interface between two stoichiometric slabs in vacuum, at 0 K, with the film strained to the substrate. Indices are on the axes of each space group's standard setting. Each crystal was relaxed beforehand in r²SCAN+rVV10 in VASP. The learned potential PET-MAD ranked its faces and endings, and with D3 chose the arrangement, and but for magnetic metals and some other magnets set the film's thinning and inner displacements and each slab's far face, which DFT holds as they are. r²SCAN+rVV10 in our DFT code (PAW, 480 eV, dipole correction) relaxed up to 6 Å on each side of the interface, and the same atoms of each slab alone, for up to three pairs of endings. The values are those of the pair with the highest work of separation less the cost of its two cuts, which is the potential's less what the bare slabs gain in DFT. Band edges are those of the unstrained bulk crystals in HSE06, plus any spin–orbit shift from r²SCAN in VASP, lined up by the atoms' potentials in each slab's middle, and followed to the interface along any field there.", "check_against_measurements": {"summary": "The valence offsets were compared with published measurements on 103 pairs, whatever face was measured, and the conduction offsets on 40, many of them derived from measured gaps. They were 0.91 and 0.93 eV off (root mean square). Half of the valence offsets were within 0.38 eV, but 19 missed by over 1 eV, and the worst by 3.9 eV. Sorted afterwards, those with a face that is said to be made neutral by a partly filled plane, or with a warning of a field, did no better than predicting no change, and those with a gap of over 6 eV were about 1.2 eV off. The work and the dipole are unchecked. About a fifth of the library was added after this comparison: most of its magnets, ordered alloys and semimetals, every crystal of over 24 atoms, and those with Pr, Nd or a noble gas.", "properties": {"valence offset": {"bar": "missed, with a mean error in a change of 0.92 eV, against a bar of 0.35 and 1.76 for predicting no change", "least_change_taken_as_resolved": "0.95 eV"}, "conduction offset": {"bar": "missed, with a mean error in a change of 0.70 eV, against a bar of 0.35 and 1.42 for predicting no change", "least_change_taken_as_resolved": "0.95 eV"}}}, "known_limit": "Our DFT code often warns that a k-mesh, which is shifted off Γ, lacks the crystal's symmetry. For 107 bulk crystals with that warning, the HSE06 gaps were within 0.1 eV of VASP's. Its effect on the slabs is untested.", "warnings": ["Nothing tests how far the two crystals would react in time, or whether this interface could be grown. Other faces, endings or oxygen contents can give very different values."], "caution": "Some of these results are doubtful; see the notes after them.", "substrate": {"formula": "MgGeAs2", "space_group": "I-42d", "lattice_lengths_A": [5.944, 5.944, 11.071], "face": "(110)", "cells_in_the_ending": 1, "outer_planes_before_relaxing": "MgGeAs₂, MgGeAs₂ at 2.2 Å", "on_the_relaxed_bare_face": "each element's outermost atom lies at a depth of 0.0 Å for As, 0.8 Å for Mg and 0.9 Å for Ge", "hse06_gap_eV": 1.51, "r2scan_rvv10_gap_without_spin_orbit_coupling_eV": 1.25, "spin_orbit_coupling_included": true, "bare_ionisation_energy_eV": 5.35, "bare_electron_affinity_eV": 3.84}, "film": {"formula": "Sr2Sn", "space_group": "Pnma", "lattice_lengths_A": [8.388, 5.35, 10.078], "face": "(001)", "cells_in_the_ending": 1, "outer_planes_before_relaxing": "Sr, Sn at 0.7 Å, Sr at 1.1 Å, Sr at 2.6 Å", "on_the_relaxed_bare_face": "each element's outermost atom lies at a depth of 0.0 Å for Sr and 0.7 Å for Sn", "note": "The lattice lengths are the unstrained crystal's, and the bare levels the strained film's.", "hse06_gap_eV": 0.53, "r2scan_rvv10_gap_without_spin_orbit_coupling_eV": 0.47, "spin_orbit_coupling_included": true, "bare_ionisation_energy_eV": 2.73, "bare_electron_affinity_eV": 2.2}, "fit": "2 cells of Sr₂Sn(001) on 2 of MgGeAs₂(110), with [100] along [1-10], in 93.1 Å² and 148 atoms; the film is strained by +3.5% and +0.2% in the plane and −1.3% along its normal", "values": {"valence_offset_eV": 0.99, "conduction_offset_eV": 0.01, "work_of_separation_J_per_m2": 1.22, "shortest_distance_across_A": 2.66, "interface_dipole_eV": -1.63, "alignment": "between types I and II, as the two conduction edges are nearly level"}, "standard_errors": {}, "definitions": {"valence_offset_eV": "The film's valence edge less the substrate's.", "conduction_offset_eV": "The film's conduction edge less the substrate's.", "work_of_separation_J_per_m2": "The energy to part the interface into two relaxed slabs, with the film still strained.", "shortest_distance_across_A": "The shortest distance between an atom of the substrate and one of the film.", "interface_dipole_eV": "How far joining raises the film's levels against the substrate's, from where a common vacuum level puts them."}, "search": ["the learned potential PET-MAD, with D3's dispersion, relaxed 32 placings, and has a work of separation of 1.30 J/m² for this one", "MgGeAs₂ ends, before relaxing and in one cell of its face, in MgGeAs₂, MgGeAs₂ at 2.2 Å", "Sr₂Sn ends, before relaxing and in one cell of its face, in Sr, Sn at 0.7 Å, Sr at 1.1 Å, Sr at 2.6 Å"], "other_endings": [], "bonding": "shortest distance across 2.66 Å (Sn–As, the film's atom first); contacts within 1.17 times their covalent radii and 0.7 Å of both atoms' shortest: Sn–As 2.1 per nm² at 2.66–2.70 Å, Sn–Ge 1.1 per nm² at 2.81 Å, Sr–As 9.7 per nm² at 2.97–3.42 Å, Sr–Ge 2.1 per nm² at 3.12–3.35 Å, Sr–Mg 2.1 per nm² at 3.41–3.42 Å", "structure": {"cell_A": [[5.084, 6.695, 0.0], [-8.817, 6.695, 0.0], [0.0, 0.0, 60.48]], "symbols": "As Mg Ge As As Mg Ge As As Mg Ge As As Mg Ge As As Mg Ge As As Mg Ge As As Mg Ge As As Mg Ge As As Mg Ge As As Mg Ge As As Mg Ge As As Mg Ge As As Mg Ge As As Mg Ge As As Mg Ge As As Mg Ge As As Mg Ge As As Mg Ge As As Mg Ge As As Mg Ge As As Mg Ge As As Mg Ge As Sr Sn Sr Sr Sn Sr Sr Sn Sr Sr Sn Sr Sr Sn Sr Sr Sn Sr Sr Sn Sr Sr Sn Sr Sr Sn Sr Sr Sn Sr Sr Sn Sr Sr Sn Sr Sr Sn Sr Sr Sn Sr Sr Sn Sr Sr Sn Sr Sr Sn Sr Sr Sn Sr Sr Sn Sr Sr Sn Sr", "substrate_atoms": 88, "positions_from_the_learned_potential_A": [[-6.35, 7.33, 7.11], [-6.0, 9.78, 7.88], [-1.38, 6.54, 7.97], [-3.6, 10.88, 7.48], [-2.93, 7.57, 9.48], [1.56, 6.7, 9.5], [-0.91, 3.31, 9.6], [1.39, 4.11, 9.77], [-3.94, 10.78, 11.62], [-1.88, 6.69, 11.73], [-6.25, 10.05, 11.74], [-6.37, 7.61, 11.8], [1.5, 4.27, 13.73], [-0.93, 3.35, 13.83], [1.61, 6.7, 13.83], [-3.03, 7.45, 13.94], [-6.51, 7.45, 15.83], [-6.28, 10.04, 15.93], [-1.87, 6.7, 15.93], [-3.84, 10.96, 16.04], [-2.91, 7.61, 17.93], [1.61, 6.7, 18.03], [-0.93, 3.35, 18.03], [1.38, 4.1, 18.14], [-3.96, 10.8, 20.03], [-1.87, 6.7, 20.14], [-6.28, 10.04, 20.14], [-6.38, 7.61, 20.24], [1.5, 4.27, 22.13], [-0.93, 3.35, 22.24], [1.61, 6.7, 22.24], [-3.03, 7.45, 22.34], [-6.47, 7.42, 24.27], [2.54, 3.36, 24.33], [-1.81, 6.66, 24.29], [-3.79, 10.83, 24.59], [-2.57, 7.39, 26.5], [1.7, 6.9, 26.58], [-0.93, 3.32, 26.28], [1.28, 4.26, 26.44], [-4.22, 10.86, 28.5], [-2.79, 12.67, 27.12], [2.15, 3.38, 28.57], [-6.39, 7.53, 28.5], [0.6, 7.33, 7.11], [0.95, 9.78, 7.88], [-8.33, 6.54, 7.97], [-1.73, 4.19, 7.48], [-1.06, 0.88, 9.48], [-5.39, 6.7, 9.5], [-2.78, 10.01, 9.6], [-0.48, 10.81, 9.77], [-2.07, 4.09, 11.62], [5.07, 6.69, 11.73], [-4.39, 3.35, 11.74], [0.58, 7.61, 11.8], [-5.45, 4.27, 13.73], [-2.8, 10.04, 13.83], [-5.34, 6.7, 13.83], [3.92, 7.45, 13.94], [0.44, 7.45, 15.83], [0.68, 10.04, 15.93], [-3.73, 13.39, 15.93], [-1.97, 4.27, 16.04], [-1.04, 0.92, 17.93], [-5.34, 6.7, 18.03], [-2.8, 10.04, 18.03], [-0.49, 10.8, 18.14], [-2.1, 4.1, 20.03], [-3.73, 13.39, 20.14], [0.68, 10.04, 20.14], [0.57, 7.61, 20.24], [-5.45, 4.27, 22.13], [-2.8, 10.04, 22.24], [-5.34, 6.7, 22.24], [3.92, 7.45, 22.34], [0.48, 7.45, 24.27], [0.49, 10.08, 24.43], [-3.71, 13.3, 24.27], [-2.11, 4.24, 24.38], [-0.94, 0.88, 26.28], [-5.07, 6.76, 26.41], [-2.76, 9.85, 26.65], [-0.54, 10.84, 26.78], [-2.06, 3.62, 28.45], [-0.79, 5.92, 27.81], [0.86, 9.04, 28.1], [1.28, 6.21, 29.45], [-7.34, 6.39, 53.37], [-4.07, 6.13, 52.63], [-2.06, 8.78, 52.69], [-5.69, 8.57, 51.0], [-3.68, 11.22, 50.85], [-5.23, 4.59, 49.94], [-2.66, 7.97, 48.61], [-6.25, 7.82, 47.82], [-3.22, 11.81, 47.56], [-4.51, 5.54, 46.06], [-1.48, 9.53, 45.79], [-5.07, 9.38, 45.0], [-7.62, 6.03, 43.64], [-4.03, 6.18, 42.85], [-1.97, 8.89, 42.58], [-5.77, 8.46, 41.08], [-3.71, 11.17, 40.82], [-5.2, 4.62, 40.03], [-2.66, 7.97, 38.67], [-6.25, 7.82, 37.87], [-3.22, 11.81, 37.61], [-4.51, 5.54, 36.11], [-1.48, 9.53, 35.85], [-5.07, 9.38, 35.05], [-7.56, 6.14, 33.68], [-3.91, 6.15, 32.9], [-1.93, 8.85, 32.62], [-5.63, 8.67, 31.13], [-3.46, 11.29, 31.05], [-5.3, 4.92, 29.87], [-2.94, 3.04, 53.37], [0.34, 2.78, 52.63], [2.35, 5.43, 52.69], [-1.28, 5.22, 51.0], [0.73, 7.87, 50.85], [-0.82, 1.24, 49.94], [1.75, 4.63, 48.61], [-1.84, 4.47, 47.82], [1.18, 8.46, 47.56], [-0.1, 2.19, 46.06], [2.93, 6.18, 45.79], [-0.66, 6.03, 45.0], [-3.21, 2.68, 43.64], [0.38, 2.83, 42.85], [2.44, 5.54, 42.58], [-1.36, 5.11, 41.08], [0.7, 7.82, 40.82], [-0.79, 1.28, 40.03], [1.75, 4.63, 38.67], [-1.84, 4.47, 37.87], [1.18, 8.46, 37.61], [-0.1, 2.19, 36.11], [2.93, 6.18, 35.85], [-0.66, 6.03, 35.05], [-3.06, 2.8, 33.76], [0.5, 2.85, 33.02], [2.41, 5.66, 32.37], [-1.16, 4.92, 31.07], [0.82, 8.46, 30.82], [-0.72, 0.93, 29.59]], "relaxed_positions_A": [[-6.35, 7.33, 7.11], [-6.0, 9.78, 7.88], [-1.38, 6.54, 7.97], [-3.6, 10.88, 7.48], [-2.93, 7.57, 9.48], [1.56, 6.7, 9.5], [-0.91, 3.31, 9.6], [1.39, 4.11, 9.77], [-3.94, 10.78, 11.62], [-1.88, 6.69, 11.73], [-6.25, 10.05, 11.74], [-6.37, 7.61, 11.8], [1.5, 4.27, 13.73], [-0.93, 3.35, 13.83], [1.61, 6.7, 13.83], [-3.03, 7.45, 13.94], [-6.51, 7.45, 15.83], [-6.28, 10.04, 15.93], [-1.87, 6.7, 15.93], [-3.84, 10.96, 16.04], [-2.91, 7.61, 17.93], [1.61, 6.7, 18.03], [-0.93, 3.35, 18.03], [1.38, 4.1, 18.14], [-3.96, 10.8, 20.03], [-1.87, 6.7, 20.14], [-6.28, 10.04, 20.14], [-6.38, 7.61, 20.24], [1.5, 4.27, 22.13], [-0.93, 3.35, 22.24], [1.61, 6.7, 22.24], [-3.03, 7.45, 22.34], [-6.49, 7.42, 24.25], [2.52, 3.35, 24.34], [-1.81, 6.65, 24.29], [-3.81, 10.82, 24.55], [-2.6, 7.41, 26.48], [1.7, 6.87, 26.63], [-0.93, 3.33, 26.26], [1.29, 4.26, 26.43], [-4.27, 10.89, 28.48], [-2.81, 12.72, 27.21], [2.09, 3.42, 28.62], [-6.37, 7.57, 28.51], [0.6, 7.33, 7.11], [0.95, 9.78, 7.88], [-8.33, 6.54, 7.97], [-1.73, 4.19, 7.48], [-1.06, 0.88, 9.48], [-5.39, 6.7, 9.5], [-2.78, 10.01, 9.6], [-0.48, 10.81, 9.77], [-2.07, 4.09, 11.62], [5.07, 6.69, 11.73], [-4.39, 3.35, 11.74], [0.58, 7.61, 11.8], [-5.45, 4.27, 13.73], [-2.8, 10.04, 13.83], [-5.34, 6.7, 13.83], [3.92, 7.45, 13.94], [0.44, 7.45, 15.83], [0.68, 10.04, 15.93], [-3.73, 13.39, 15.93], [-1.97, 4.27, 16.04], [-1.04, 0.92, 17.93], [-5.34, 6.7, 18.03], [-2.8, 10.04, 18.03], [-0.49, 10.8, 18.14], [-2.1, 4.1, 20.03], [-3.73, 13.39, 20.14], [0.68, 10.04, 20.14], [0.57, 7.61, 20.24], [-5.45, 4.27, 22.13], [-2.8, 10.04, 22.24], [-5.34, 6.7, 22.24], [3.92, 7.45, 22.34], [0.49, 7.44, 24.27], [0.48, 10.09, 24.45], [-3.73, 13.28, 24.28], [-2.12, 4.24, 24.35], [-0.96, 0.9, 26.28], [-5.1, 6.79, 26.42], [-2.78, 9.88, 26.64], [-0.57, 10.88, 26.76], [-2.08, 3.64, 28.41], [-0.84, 5.94, 27.83], [0.82, 9.08, 28.07], [1.25, 6.24, 29.46], [-7.35, 6.4, 53.36], [-4.07, 6.14, 52.62], [-2.06, 8.79, 52.67], [-5.7, 8.58, 50.99], [-3.68, 11.24, 50.84], [-5.24, 4.61, 49.93], [-2.67, 7.99, 48.6], [-6.26, 7.83, 47.8], [-3.23, 11.82, 47.54], [-4.52, 5.55, 46.05], [-1.49, 9.54, 45.78], [-5.08, 9.39, 44.99], [-7.62, 6.04, 43.63], [-4.03, 6.19, 42.83], [-1.98, 8.9, 42.57], [-5.77, 8.48, 41.07], [-3.71, 11.18, 40.81], [-5.21, 4.64, 40.01], [-2.67, 7.99, 38.66], [-6.26, 7.83, 37.86], [-3.23, 11.82, 37.6], [-4.52, 5.55, 36.1], [-1.49, 9.54, 35.84], [-5.08, 9.39, 35.04], [-7.56, 6.15, 33.68], [-3.91, 6.15, 32.87], [-1.93, 8.87, 32.62], [-5.62, 8.68, 31.16], [-3.48, 11.31, 31.02], [-5.31, 4.98, 29.92], [-2.94, 3.06, 53.36], [0.34, 2.8, 52.62], [2.34, 5.44, 52.67], [-1.29, 5.23, 50.99], [0.73, 7.89, 50.84], [-0.83, 1.26, 49.93], [1.74, 4.64, 48.6], [-1.85, 4.49, 47.8], [1.18, 8.48, 47.54], [-0.11, 2.21, 46.05], [2.92, 6.2, 45.78], [-0.67, 6.05, 44.99], [-3.21, 2.7, 43.63], [0.38, 2.85, 42.83], [2.43, 5.55, 42.57], [-1.36, 5.13, 41.07], [0.69, 7.84, 40.81], [-0.8, 1.29, 40.01], [1.74, 4.64, 38.66], [-1.85, 4.49, 37.86], [1.18, 8.48, 37.6], [-0.11, 2.21, 36.1], [2.92, 6.2, 35.84], [-0.67, 6.05, 35.04], [-3.06, 2.82, 33.76], [0.49, 2.84, 32.97], [2.4, 5.65, 32.42], [-1.18, 4.92, 31.06], [0.89, 8.5, 30.82], [-0.74, 1.0, 29.69]], "largest_force_eV_per_A": 0.014}, "notes_on_the_results": {"warnings": ["The joined cell has rearranged, moving an atom of Mg in MgGeAs₂ by 1.8 Å, and another search could end elsewhere."]}, "run_times": ["structure search with the learned potential PET-MAD and D3 (148 atoms): 264 s on 16 vCPUs (AMD EPYC).", "r²SCAN+rVV10 potentials and edges of a bulk crystal in our DFT code, 2 runs (8 to 12 atoms): 5 to 6 s each on 16 vCPUs (AMD EPYC).", "HSE06 band edges of a bulk crystal in our DFT code, 2 runs (8 to 12 atoms): 15 to 21 s each on 16 vCPUs (AMD EPYC, Intel Xeon).", "r²SCAN+rVV10 relaxation of a slab in our DFT code, 3 runs (60 to 148 atoms): 48 to 557 s each on 16 vCPUs (AMD EPYC).", "r²SCAN+rVV10 single point of a slab in our DFT code, 3 runs (60 to 148 atoms): 60 to 304 s each on 16 vCPUs (AMD EPYC)."]}